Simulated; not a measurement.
{"formula": "Ba3PtAl10O20", "space_group": "C2/m", "property": "elastic stiffness", "method": {"name": "r²SCAN, from the stresses under strains of about 1% with the atoms relaxed, at 0 K", "program": "dft", "known_error": "In our tests of r²SCAN on semiconductors and insulators without moments, the bulk modulus was typically 6% from the measured one (167 crystals), and the shear modulus 4%, mostly too high (57)."}, "notes": ["The constants are the independent ones, in Voigt's notation, with x along a and y in the plane of a and b.", "The first three moduli are a polycrystal's, as Hill's means of Reuss's and Voigt's bounds, and they give the sound speeds and the Debye temperature. The hydrostatic bulk modulus is a single crystal's, in the limit of zero pressure. The minimum conductivity is Cahill's estimate of what vibrations alone would carry in the same solid fully disordered, at high temperature, and isn't the crystal's.", "An elastically stable crystal can still have unstable vibrations.", "The values leave out spin–orbit coupling.", "The remaining notes are on the crystal's structure and ground state.", "In our tests on compounds of Rh, Ir, Pd, Pt or Au with oxygen or a halogen, the gap in r²SCAN was typically 30 to 50% narrower than HSE06's, which may itself be too wide."], "values": {"bulk_modulus_GPa": 132, "shear_modulus_GPa": 69.5, "young_modulus_GPa": 177, "poisson_ratio": 0.28, "elastically_stable": true, "elastic_constants_GPa": {"C11": 197, "C12": 84.7, "C13": 83.4, "C22": 224, "C23": 99.7, "C33": 242, "C44": 83.3, "C55": 78.6, "C66": 58.9, "C15": 5.4, "C25": 10.1, "C35": -9.4, "C46": 2.0}, "density_g_per_cm3": 4.68, "hydrostatic_bulk_modulus_GPa": 131, "bulk_modulus_bounds_GPa": [131, 133], "shear_modulus_bounds_GPa": [68.5, 70.5], "universal_anisotropy_index": 0.15, "bulk_over_shear_modulus": 1.9, "young_moduli_along_x_y_z_GPa": [154, 166, 182], "linear_compressibilities_along_x_y_z_per_TPa": [3.21, 2.36, 2.04], "longitudinal_sound_speed_km_per_s": 6.94, "transverse_sound_speed_km_per_s": 3.86, "mean_sound_speed_km_per_s": 4.29, "debye_temperature_K": 551, "minimum_lattice_thermal_conductivity_W_per_m_K": 1.5}, "structure": {"cell": {"a": 15.602, "b": 11.342, "c": 5.053, "beta": 108.05}, "sites": [["Ba", "2a", 0, 0, 0], ["Ba", "4i", 0.2771, 0, 0.2565], ["Pt", "2b", 0, 0.5, 0], ["Al", "4h", 0, 0.3642, 0.5], ["Al", "8j", 0.1358, 0.2862, 0.1639], ["Al", "8j", 0.1471, 0.1399, 0.6602], ["O", "4i", 0.1068, 0, 0.5323], ["O", "4i", 0.4361, 0, 0.5933], ["O", "8j", 0.0702, 0.3741, 0.8804], ["O", "8j", 0.0856, 0.2549, 0.4328], ["O", "8j", 0.1382, 0.1515, 0.9976], ["O", "8j", 0.2385, 0.3562, 0.3082]], "relaxed_in": "r²SCAN", "starting_structure": "a guess, made by putting other elements into another crystal's structure, and relaxing or resizing it with learned potentials"}, "ground_state": {"method": "r²SCAN", "program": "dft", "energy_above_hull_meV_per_atom": 0, "magnetic_order": "none"}, "run_times": {"this_property": ["r²SCAN relaxation in a fixed cell for the elastic constants, 9 runs (34 atoms, 45 k-points): from 14 s (3 steps) to 27 s (5 steps) on 16 vCPUs (AMD EPYC), summing to 3.3 min."]}}